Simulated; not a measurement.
{"property": "how strain changes a point defect's energies", "host": "In0.5Ga0.5As ordered in (001) planes", "formula": "InGaAs2", "defect": "Be on a site of Ga", "symbol": "Be_Ga", "method": "Plane-wave PAW DFT, in a supercell of 256 sites with one k-point away from Γ, Gaussian smearing of 0.01 eV and no symmetry, at 0 K and without vibrations, dispersion or spin–orbit coupling. Each charge starts from its own lowest site, structure and spin, which a search of many sites, rebonded shapes and random moves had found in r²SCAN and HSE06, without strain and with an older build. HSE06 relaxed the atoms to 0.005 eV/Å without strain, and to 0.01 at each strain of the series. DD-r²SCAN and r²SCAN each moved the atoms again, without strain. Each method has its own lattice and elastic constants, and its cutoff's middle is 390 eV in HSE06, 450 eV in DD-r²SCAN and 450 eV in r²SCAN. DD-r²SCAN is a dielectric-dependent global hybrid on r²SCAN, whose 8.0% of exact exchange is the inverse of r²SCAN's optical permittivity. Each relaxed cell was searched for lower electronic states. A strained one starts from the unstrained structure and magnetic order, so another form may come lower under strain. Dipoles come from the stress less the perfect supercell's, averaged over the defect's own symmetry. Charged formation energies have Kumagai and Oba's correction, with r²SCAN's static permittivity and its slope in the strain. Their dipoles take the band edge's own slope, in place of the program's estimated offset.", "known_error": "Against measurements, and as a share of their mean size, HSE06 missed the volumes of 12 dopants in Si, Ge, GaAs and diamond by 20% on average, the pressure shifts of 16 levels in Si, Ge, GaAs and InP by 19%, and the traceless dipoles of 6 defects in Si and diamond by 26%, with every clear sign right. Most of those levels' shifts are largely the band's own. No other host was checked, and so no oxide or nitride.", "definitions": "Strain and stress are positive in tension. The conventional cell's a lies along x and its b in the plane of x and y, and tensors are listed as xx, yy, zz, yz, xz and xy. The elastic dipole is minus the formation energy's slope in the strain, with the atoms' chemical potentials fixed. The relaxation volume is that energy's slope in the pressure, where 1 Å³ is 6.24 meV/GPa. It's the crystal's change of volume at a fixed number of sites. An atom's listed neighbours are only its nearest, and may leave out bonds that are over about a tenth longer. This ordered cell's [1 0 0] is zinc blende's [1 1 0]. A charged defect's values depend on where its electrons go, and have the Fermi level tied to the valence band's top unless they name the conduction band. Where a strain splits either edge, dipoles and slopes take its mean, while the series takes the highest valence state and the lowest conduction one. Under biaxial strain the crystal is a film on the named plane with a free face, and under uniaxial stress a bar along the named direction with free sides, both by linear elasticity. The values hold only for the printed form and its copies under the host's symmetry. Any form on an unlike site or along an unlike bond wasn't strained, though it can lie close in energy and have slopes of the other sign.", "notes": [], "host_crystal": {"space_group": "P-4m2", "a_b_c_Å": {"HSE06": [4.16, 4.16, 5.926], "DD-r²SCAN": [4.144, 4.144, 5.91], "r²SCAN": [4.153, 4.153, 5.922]}, "volume_per_atom_Å3": {"HSE06": 25.64, "DD-r²SCAN": 25.38, "r²SCAN": 25.54}, "bulk_modulus_GPa": {"HSE06": 64, "DD-r²SCAN": 66, "r²SCAN": 64}, "elastic_constants_in_HSE06_GPa": {"C11": 119, "C12": 24, "C13": 47, "C33": 100, "C44": 47, "C66": 25}, "band_gap_eV": {"HSE06": 0.61, "DD-r²SCAN": 0.67, "r²SCAN": 0.3}, "gap_under_pressure_meV_per_GPa": {"HSE06": 103.9, "DD-r²SCAN": 99.5, "r²SCAN": 96.0}, "dipole_to_add_per_unit_charge_for_the_conduction_band_in_HSE06_eV": [5.9, 5.9, 8.3, 0.0, 0.0, 0.0]}, "states": [{"charge": -1, "net_spin_μB": 0, "structure_in_HSE06": {"point_group_within_0.04_Å": "-42m", "in_words": "One Be has 4 As at 2.32 Å, and lies on a site of Ga, which in the perfect crystal has 4 neighbours at a mean 2.49 Å.", "nearest_atoms_Å": ["Be 0.00 0.00 0.00", "As 1.94 0.00 -1.27", "As 0.00 -1.94 1.27", "As -1.94 0.00 -1.27", "As 0.00 1.94 1.27"]}, "Bader_charges_and_volumes_in_HSE06": "Be +1.54 e and 3.1 Å³; the perfect host's As -0.83 e and 31.3 Å³; the perfect host's Ga +0.83 e and 17.1 Å³; the perfect host's In +0.84 e and 22.9 Å³", "elastic_dipole_eV": {"HSE06": [-6.7, -6.7, -4.0, 0.0, 0.0, 0.0], "DD-r²SCAN": [-6.4, -6.4, -3.8, 0.0, 0.0, 0.0], "r²SCAN": [-6.4, -6.4, -3.8, 0.0, 0.0, 0.0]}, "relaxation_volume_Å3": {"HSE06": -14.5, "DD-r²SCAN": -13.6, "r²SCAN": -14.1}, "relaxation_volume_with_the_Fermi_level_at_the_conduction_band_Å3": {"HSE06": -31.2, "DD-r²SCAN": -29.5, "r²SCAN": -29.5}, "slopes_of_the_formation_energy": {"meV_per_%_of_biaxial_strain": {"(0 0 1)": {"HSE06": 96, "DD-r²SCAN": 93, "r²SCAN": 92}}, "meV_per_%_of_strain_under_uniaxial_stress": {"[1 0 0]": {"HSE06": 47, "DD-r²SCAN": 46, "r²SCAN": 45}}}}], "agreement_of_the_methods": "Each of the defect's volumes and slopes has 3 methods. Of the 4 that aren't close to zero, they agree on every sign, and their range is a median 5% of the largest size.", "series_in_HSE06": {"hydrostatic_pressure": {"volume_change_%": [-1.5, 0.0, 1.5], "pressure_GPa": [1.0, 0.0, -0.92], "band_gap_eV": [0.708, 0.608, 0.509], "charge_-1": {"change_in_formation_energy_meV": [-90, 0, 85], "mean_distance_from_Be_to_its_4_nearest_As_Å": [2.306, 2.322, 2.338]}}, "biaxial_strain_on_(0 0 1)": {"strain_%": [-2.0, -1.0, 0.0, 1.0, 2.0], "stress_GPa": [-2.12, -1.02, 0.0, 0.96, 1.85], "volume_change_per_unit_strain": 1.05, "band_gap_eV": [0.675, 0.645, 0.608, 0.566, 0.484], "rise_of_the_valence_top_beyond_its_mean_slope_meV": [7, 2, 0, 1, 41], "what_spin–orbit_coupling_would_add_to_that_rise_meV": [1, 0, 0, 0, -10], "charge_-1": {"change_in_formation_energy_meV": [-204, -99, 0, 93, 146], "mean_distance_from_Be_to_its_4_nearest_As_Å": [2.296, 2.309, 2.322, 2.335, 2.349]}}, "uniaxial_stress_along_[1 0 0]": {"strain_%": [-1.0, 0.0, 1.0], "stress_GPa": [-0.99, 0.0, 0.95], "volume_change_per_unit_strain": 0.52, "band_gap_eV": [0.587, 0.608, 0.552], "rise_of_the_valence_top_beyond_its_mean_slope_meV": [39, 0, 36], "what_spin–orbit_coupling_would_add_to_that_rise_meV": [-29, 0, -25], "charge_-1": {"change_in_formation_energy_meV": [-87, 0, 10], "mean_distance_from_Be_to_its_4_nearest_As_Å": [2.315, 2.322, 2.328]}}}, "run_times": ["HSE06 relaxation and search for lower states of the perfect supercell, in the DFT code (256 atoms): 104 s on one H200.", "HSE06 relaxation and search for lower states, in the DFT code (256 atoms): 111 s on one H100.", "HSE06 relaxations and searches for lower states under strain of the perfect supercell, in the DFT code, 3 runs (256 atoms): 194 to 353 s each on one H200.", "HSE06 relaxations and searches for lower states under strain, in the DFT code (256 atoms): 805 s on one H100.", "DD-r²SCAN relaxation and search for lower states of the perfect supercell, in the DFT code (256 atoms): 133 s on one H200.", "DD-r²SCAN relaxation and search for lower states, in the DFT code (256 atoms): 145 s on one H100.", "r²SCAN relaxation and search for lower states of the perfect supercell, in the DFT code (256 atoms): 312 s on 32 vCPUs (AMD EPYC).", "r²SCAN relaxation and search for lower states, in the DFT code (256 atoms): 581 s on 32 vCPUs (AMD EPYC 9755)."]}